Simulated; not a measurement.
{"formula": "Sr5Pa3O12", "space_group": "P-62m", "property": "plasma frequency and Fermi velocity", "method": {"name": "r²SCAN", "program": "The DFT code and BoltzTraP2 26.3.1", "known_error": "In our tests on 28 metals, its plasma frequencies missed the measured ones by 13% in the median and were mostly too high, most of all in the magnets Fe and FeSn, at 1.7 and 2.6 times the measured."}, "notes": ["BoltzTraP2 interpolated the bands from 156 irreducible k-points. The sums over the Fermi surface are at 300 K, without spin–orbit coupling. The plasma frequency is Drude's, unscreened. All electrons are taken to have one mean free path λ, which isn't calculated. Correlations that make electrons heavier are left out.", "In reality an actinide's 5f bands are much changed by spin–orbit coupling and by correlation, which are left out, so these figures are only a rough guide wherever those bands reach the Fermi level.", "These are the figures of the magnetic order that is given, and can change much with that order.", "The remaining notes are on the crystal's structure and ground state.", "Few compounds of Pa have been made, so a missing competing phase is likelier than usual.", "r²SCAN can give a metal moments that are too large, or that the real one lacks, and can choose the wrong order."], "caution": "Some of these results are doubtful; see the notes after them.", "values": {"plasma_frequency_eV": 0.58, "rms_fermi_velocity_1e5_m_per_s": 0.79, "resistivity_times_mean_free_path_1e-16_ohm_m2": 118, "lowest_plasma_frequency_eV": 0.1, "highest_plasma_frequency_eV": 1.0, "resistivity_times_mean_free_path_along_best_axis_1e-16_ohm_m2": 40.4, "resistivity_times_mean_free_path_along_worst_axis_1e-16_ohm_m2": null, "spin_polarisation_of_current_percent": 100}, "structure": {"cell": {"a": 10.179, "c": 3.619}, "sites": [["Sr", "2c", "1/3", "2/3", 0], ["Sr", "3f", 0.2849, 0, 0], ["Pa", "3g", 0.656, 0, 0.5], ["O", "3f", 0.5264, 0, 0], ["O", "3f", 0.7922, 0, 0], ["O", "6k", 0.2052, 0.4468, 0.5]], "relaxed_in": "r²SCAN", "starting_structure": "a guess, made by putting other elements into another crystal's structure, and relaxing or resizing it with learned potentials"}, "ground_state": {"method": "r²SCAN", "program": "dft", "energy_above_hull_meV_per_atom": 0, "magnetic_order": "ferromagnetic", "kind_of_order_is_decided_in_this_method": false}, "notes_on_the_results": {"notes": ["The plasma frequency is 0.10 eV in the ab plane and 1.00 along c, with a root mean square of 0.58.", "The resistivity times λ is 3000 × 10⁻¹⁶ Ω m² in the ab plane and 40.4 along c, with a harmonic mean of 118. A product of over 999 isn't given as a value, since it is only rough, and the k-mesh's noise can make it far too low.", "The mean plasma frequency is 0.58 eV for the majority spin and 0.00 eV for the minority spin, which add in squares. In these sums the two spins have 0.33 and 0.00 states per eV and atom. With one relaxation time, the current's spin polarisation is 100%, in favour of the majority spin.", "A plasma frequency under 0.2 eV may be mostly the k-mesh's noise.", "The remaining notes are on the crystal's structure and ground state.", "The magnetic order is undecided, since the lowest states are too close to rank with confidence.", "r²SCAN puts the filled 5f levels of protactinium too high and the empty ones too low, which can close a gap, and then makes its magnetic order unreliable. Such salts are usually insulators, so the real crystal may well have a gap."]}, "run_times": {"this_property": ["r²SCAN single point with band energies, 5 runs (20 atoms, 504 k-points, spin-polarised): from 58 s (bands at 35 k-points) to 3.4 min (bands at 320 k-points) on 16 vCPUs (Intel Xeon), summing to 10 min.", "BoltzTraP2, band interpolation and Boltzmann transport, 3 runs (20 atoms, 3 bands): from 3 s (35 irreducible k-points) to 3 s (156 irreducible k-points) on 4 vCPUs (AMD EPYC), summing to 9 s.", "Together these used 2.7 vCPU-hours."]}}